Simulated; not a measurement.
{"property": "nucleation of a metal on a surface: a small cluster, flat against heaped", "metal": "Cu", "atoms": 2, "substrate": "bare tetragonal W₂N(001), of the β-Mo₂N type", "series": ["Cu clusters on bare tetragonal W₂N(001), of the β-Mo₂N type, by the number of atoms", "Clusters of 2 atoms on bare tetragonal W₂N(001), of the β-Mo₂N type, by the metal", "Clusters of 2 Cu atoms, by the substrate"], "slab": "The slab was cut from the bulk crystal, with 4 atomic layers. The lowest 2 are held at the bulk's places. Its cell has 96 atoms. This ordered crystal is a model of the cubic phase, whose N atoms are disordered. So a structure in which the slab's atoms have moved far can count some of that gain as binding.", "method": "Plane-wave PAW DFT, with a dipole correction, a 3×3 k-mesh and 0.15 eV of Gaussian smearing, from which the energies are extrapolated to none. PBEsol (cutoff 510 eV) chose the structures. r²SCAN+rVV10 (510 eV) and RPBE (510 eV) relaxed those again wherever they give a value, with no wider search. All are on r²SCAN+rVV10's lattice. In the DFT code each final energy had a search for lower electronic states with collinear spins, which doesn't try every magnetic order. There is no spin–orbit, zero-point or thermal term, and no vibrations were calculated. The free atom is in each method's lowest state, which needn't be the real atom's.", "search": "The learned potentials PET-MAD-S v1.6.0 and PET-OMat-S v1.0.0 (with D3) and a third one relaxed 350 random, grown and altered starts, and any that split or came within 4.3 Å of its periodic image was dropped. PBEsol at 450 eV on a 2×2 k-mesh shifted off Γ began to relax 8 of their low structures, and went on with 4, of which 2 had the full settings. A potential also chose some of the relaxations' steps, but every structure here ends on DFT's own forces (at most 0.06 eV/Å, or 0.08 in the other relaxed methods).", "definitions": "A cluster is heaped if an atom sits on top of others, or stands over 1.2 Å above one and clearly further from the slab, so an upright one counts. Any other is called flat, and can be tilted, puckered or even three-dimensional. Either may be a saddle. One under which a bond of the slab has parted counts apart, as reacted. Reactions, alloying and defects weren't searched for. But for their difference, the energies are of the lower of flat and heaped, and a positive binding is a gain.", "known_errors": "This method missed our own marks against measurements. In r²SCAN+rVV10, dimers' binding on metals had a median error of 47% (0.09 eV; always guessing the measured median gives 34%), too strong in 6 of 14, with the right sign in 10 of 11 changes over 0.1 eV. Lone atoms' binding, nearly all on metals, had a median error of 26% (0.53 eV; always guessing the measured median gives 15%), too strong in 21 of 26, with the right sign in 48 of 62 changes over 0.1 eV. Whether the flat cluster of six is the lower gave the observed wetting in 50 of 59 pairs, and wrongly said 'wets' in 9 and 'does not wet' in 0, while guessing that metals alone are wetted gets 50. No nitride, silica or passivated face was among these. A search of twice the effort from another seed, on 25 random pairs of this sort, ended over 0.1 eV lower for 8 of 129 structures and as much higher for 1 (by at most 1.2 eV, or 11% of that one's binding against free atoms). It found 6 forms that the first hadn't, and missed 3. With a denser mesh (and a metal one layer thicker) or a wider sheet, the binding per atom of 12 clusters of four against free atoms moved by at most 0.09 eV (2%). Heaped less flat moved by at most 0.11 eV (10% of its mean size), but for one case whose new search missed the lowest heap, by 2.0 eV.", "doubts": ["Some of these results are doubtful; see the notes after them."], "energies_eV": {"binding per atom, against lone adatoms": {"PBEsol": -0.33, "r²SCAN+rVV10": -0.28, "RPBE": -0.29}, "binding of the last atom, against a lone adatom": {"PBEsol": -0.66, "r²SCAN+rVV10": -0.56, "RPBE": -0.58}, "energy per atom over the bulk metal": {"PBEsol": 0.5, "r²SCAN+rVV10": 0.52, "RPBE": 0.43}, "binding per atom, against free atoms": {"PBEsol": 3.58, "r²SCAN+rVV10": 3.62, "RPBE": 2.61}}, "agreement_on_the_sign": {"binding per atom, against lone adatoms": "all 3 methods agree"}, "forms_not_found": {"heaped": "The potentials' search gave no heaped structure, so DFT tried none."}, "structures_in_PBEsol": {"surface_cell_ang": [[12.1, 0.0], [0.0, 12.1]], "flat": {"shape": "a line", "raised_atoms": 0, "distances_between_neighbours_ang": [2.38], "each_atom's_nearest_in_the_slab_ang": ["W 2.59, W 2.60, W 2.64, W 2.65", "N 2.04"], "heights_over_the_clean_slab's_highest_atom_but_H_ang": [1.24, 1.68], "largest_move_of_a_slab_atom_but_H_ang": 0.24, "bader_charge_e": -0.28, "atoms'_Hirshfeld_moments_muB": [0.0, 0.0], "moment_of_the_cell_muB": 0.0, "work_function_eV": 4.23, "binding_within_the_cluster_lifted_off_and_frozen_eV": 2.3, "binding_of_that_frozen_cluster_to_the_slab_eV": 4.86, "distance_to_its_periodic_image_ang": 9.8, "atoms_from_its_middle_ang": ["Cu -1.17 0.00 -0.22", "Cu 1.17 0.00 0.22"], "nearest_slab_atoms_ang": ["N 1.89 -0.01 -1.69", "W -2.69 1.50 -1.69", "W 0.26 -1.61 -1.67", "W -2.71 -1.48 -1.77", "W 0.34 1.51 -1.78", "W -1.20 -0.02 -3.46", "N -1.21 3.06 -1.49", "N -1.22 -3.09 -1.45", "W 3.39 1.57 -1.71", "W 3.34 -1.51 -1.82", "N -4.26 0.00 -1.51"]}}, "lone_adatom": {"binding_against_the_free_atom_eV": {"PBEsol": 3.91, "r²SCAN+rVV10": 3.9, "RPBE": 2.9}, "in_PBEsol": {"each_atom's_nearest_in_the_slab_ang": ["W 2.59, W 2.59, W 2.62, W 2.62"], "heights_over_the_clean_slab's_highest_atom_but_H_ang": [1.21], "largest_move_of_a_slab_atom_but_H_ang": 0.06, "bader_charge_e": -0.33, "atoms'_Hirshfeld_moments_muB": [0.0], "moment_of_the_cell_muB": 0.0, "work_function_eV": 4.15}}, "free_atom's_unpaired_electrons": {"PBEsol": 1.0, "r²SCAN+rVV10": 1.0, "RPBE": 1.0}, "bulk_metal_cohesive_energy_eV": {"PBEsol": 4.08, "r²SCAN+rVV10": 4.14, "RPBE": 3.04}, "clean_slab_in_PBEsol": {"work_function_eV": 4.0}, "notes_on_the_results": {"doubts": ["The program questioned the state or energy of the lone adatom in r²SCAN+rVV10 (unconfirmed_state) and the flat cluster in r²SCAN+rVV10 (unconfirmed_state).", "The clean slab is magnetic in r²SCAN+rVV10, which may be an artefact, and the energies there include whatever of that magnetism the metal quenches."]}, "run_times": ["relaxations with a learned potential, and not DFT, 4 runs (97 to 98 atoms): 1 to 9 s each on one shared H100.", "search for a cluster's structures on the learned potential PET-MAD-S v1.6.0, 2 runs (97 to 98 atoms): 324 to 522 s each on 8 vCPUs (AMD EPYC).", "search for a cluster's structures on the learned potential PET-OMat-S v1.0.0, 2 runs (97 to 98 atoms): 117 to 443 s each on 8 vCPUs (AMD EPYC).", "PBEsol points of a first look at a cluster, in the DFT code, 5 runs (97 to 98 atoms): 107 to 143 s each on 8 vCPUs (AMD EPYC).", "PBEsol points of a first look at a cluster (first steps chosen on PET-MAD-S v1.6.0, corrected to them), in the DFT code, 2 runs (97 to 98 atoms): 144 to 158 s each on 8 vCPUs (AMD EPYC).", "PBEsol points of a first look at a cluster (first steps chosen on PET-OMat-S v1.0.0, corrected to them), in the DFT code, 4 runs (97 to 98 atoms): 77 to 136 s each on 8 vCPUs (AMD EPYC).", "PBEsol points that relax a cluster (first steps chosen on PET-OMat-S v1.0.0, corrected to them), in the DFT code, 2 runs (98 atoms): 89 to 215 s each on 8 vCPUs (AMD EPYC).", "PBEsol points that relax a cluster, in the DFT code (98 atoms): 149 s on 8 vCPUs (AMD EPYC).", "PBEsol points that relax a cluster, with the search for lower states (first steps chosen on PET-OMat-S v1.0.0, corrected to them), in the DFT code, 3 runs (97 to 98 atoms): 403 to 477 s each on 32 vCPUs (AMD EPYC).", "r²SCAN+rVV10 points that relax a cluster, with the search for lower states (first steps chosen on PET-OMat-S v1.0.0, corrected to them), in the DFT code, 2 runs (97 to 98 atoms): 2,104 to 2,355 s each on 32 vCPUs (AMD EPYC).", "RPBE points that relax a cluster, with the search for lower states (first steps chosen on PET-OMat-S v1.0.0, corrected to them), in the DFT code, 2 runs (97 to 98 atoms): 605 to 786 s each on 32 vCPUs (Intel Xeon).", "PBEsol single points of a cluster lifted off its slab, with the search for lower states, in the DFT code (2 atoms): 16 s on 8 vCPUs (AMD EPYC).", "r²SCAN+rVV10 relaxation of a clean slab (96 atoms): 3,989 s on 16 vCPUs (AMD EPYC).", "PBEsol relaxation of a clean slab, 2 runs (96 atoms): 215 to 788 s each on 16 vCPUs (AMD EPYC).", "test of whether clusters break a slab's bonds, on the learned potential PET-MAD-S v1.6.0 (100 atoms): 238 s on 4 vCPUs (AMD EPYC).", "test of whether clusters break a slab's bonds, on the learned potential PET-OMat-S v1.0.0 (100 atoms): 171 s on 4 vCPUs (AMD EPYC).", "drawing of a cluster's random starts, 14 runs (97 to 102 atoms): 1 to 3 s each on 4 vCPUs (AMD EPYC).", "RPBE relaxation of a clean slab, 2 runs (96 atoms): 201 to 962 s each on 16 vCPUs (AMD EPYC).", "PBEsol single point of a clean slab, with the search for lower states, in the DFT code (96 atoms): 452 s on 16 vCPUs (AMD EPYC).", "PBEsol states of a free atom in the DFT code (1 atoms): 11 s on 8 vCPUs (AMD EPYC).", "PBEsol relaxation of a bulk metal in the DFT code (1 atoms): 8 s on 8 vCPUs (AMD EPYC).", "single point of the clean slab, with no result as it ran out of memory: 1,421 s on 16 vCPUs (AMD EPYC).", "r²SCAN+rVV10 single point of a clean slab, with the search for lower states, in the DFT code (96 atoms): 1,662 s on 32 vCPUs (AMD EPYC).", "r²SCAN+rVV10 states of a free atom in the DFT code (1 atoms): 30 s on 8 vCPUs (AMD EPYC).", "r²SCAN+rVV10 relaxation of a bulk metal in the DFT code (1 atoms): 10 s on 8 vCPUs (AMD EPYC).", "RPBE single point of a clean slab, with the search for lower states, in the DFT code (96 atoms): 807 s on 16 vCPUs (AMD EPYC).", "RPBE states of a free atom in the DFT code (1 atoms): 12 s on 8 vCPUs (AMD EPYC).", "RPBE relaxation of a bulk metal in the DFT code (1 atoms): 8 s on 8 vCPUs (AMD EPYC)."]}